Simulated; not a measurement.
{"material": "P2₁/c ZnAs₂(010) on Pnnm CaCl₂(100)", "family": "junctions of semiconductors and insulators", "design": {"substrate": "CaCl2", "film": "ZnAs2", "fit": 1}, "method": "One abrupt interface between two stoichiometric slabs in vacuum, at 0 K, with the film strained to the substrate. Indices are on the axes of each space group's standard setting. Each crystal was relaxed beforehand in r²SCAN+rVV10 in VASP. The learned potential PET-MAD ranked its faces and endings, and with D3 chose the arrangement, and but for magnetic metals and some other magnets set the film's thinning and inner displacements and each slab's far face, which DFT holds as they are. r²SCAN+rVV10 in our DFT code (PAW, 480 eV, dipole correction) relaxed up to 6 Å on each side of the interface, and the same atoms of each slab alone, for up to three pairs of endings. The values are those of the pair with the highest work of separation less the cost of its two cuts, which is the potential's less what the bare slabs gain in DFT. Band edges are those of the unstrained bulk crystals in HSE06, plus any spin–orbit shift from r²SCAN in VASP, lined up by the atoms' potentials in each slab's middle, and followed to the interface along any field there.", "check_against_measurements": {"summary": "The valence offsets were compared with published measurements on 103 pairs, whatever face was measured, and the conduction offsets on 40, many of them derived from measured gaps. They were 0.91 and 0.93 eV off (root mean square). Half of the valence offsets were within 0.38 eV, but 19 missed by over 1 eV, and the worst by 3.9 eV. Sorted afterwards, those with a face that is said to be made neutral by a partly filled plane, or with a warning of a field, did no better than predicting no change, and those with a gap of over 6 eV were about 1.2 eV off. The work and the dipole are unchecked. About a fifth of the library was added after this comparison: most of its magnets, ordered alloys and semimetals, every crystal of over 24 atoms, and those with Pr, Nd or a noble gas.", "properties": {"valence offset": {"bar": "missed, with a mean error in a change of 0.92 eV, against a bar of 0.35 and 1.76 for predicting no change", "least_change_taken_as_resolved": "0.95 eV"}, "conduction offset": {"bar": "missed, with a mean error in a change of 0.70 eV, against a bar of 0.35 and 1.42 for predicting no change", "least_change_taken_as_resolved": "0.95 eV"}}}, "warnings": ["Nothing tests how far the two crystals would react in time, or whether this interface could be grown. Other faces, endings or oxygen contents can give very different values."], "caution": "Some of these results are doubtful; see the notes after them.", "substrate": {"formula": "CaCl2", "space_group": "Pnnm", "lattice_lengths_A": [6.204, 6.471, 4.142], "face": "(100)", "cells_in_the_ending": 1, "outer_planes_before_relaxing": "Cl, Ca at 1.4 Å, Cl₂ at 3.0 Å (the cut goes through a plane of Cl₂, and leaves it partly filled, with Cl)", "on_the_relaxed_bare_face": "each element's outermost atom lies at a depth of 0.0 Å for Cl and 1.6 Å for Ca", "hse06_gap_eV": 7.04, "r2scan_rvv10_gap_without_spin_orbit_coupling_eV": 6.0, "spin_orbit_coupling_included": false, "bare_ionisation_energy_eV": 9.36, "bare_electron_affinity_eV": 2.31}, "film": {"formula": "ZnAs2", "space_group": "P2_1/c", "lattice_lengths_A": [9.262, 7.651, 7.978], "face": "(010)", "cells_in_the_ending": 1, "outer_planes_before_relaxing": "As₂, ZnAs at 0.6 Å, Zn₂As₂ at 1.9 Å, ZnAs at 3.1 Å (the cut goes through a plane of As₄, and leaves it partly filled, with As₂)", "on_the_relaxed_bare_face": "each element's outermost atom lies at a depth of 0.0 Å for As and 0.9 Å for Zn", "note": "The lattice lengths are the unstrained crystal's, and the bare levels the strained film's.", "hse06_gap_eV": 0.88, "r2scan_rvv10_gap_without_spin_orbit_coupling_eV": 0.49, "spin_orbit_coupling_included": true, "bare_ionisation_energy_eV": 5.3, "bare_electron_affinity_eV": 4.42}, "fit": "2 cells of ZnAs₂(010) on 5 of CaCl₂(100), with [001] along [01-1], in 134.0 Å² and 234 atoms; the film is strained by −2.6% and −4.6% in the plane and +2.8% along its normal", "values": {"valence_offset_eV": 3.84, "conduction_offset_eV": -2.32, "work_of_separation_J_per_m2": 0.49, "shortest_distance_across_A": 2.3, "interface_dipole_eV": -0.22, "alignment": "straddling (type I), with the lower conduction edge in ZnAs₂ and the higher valence edge in ZnAs₂"}, "standard_errors": {}, "definitions": {"valence_offset_eV": "The film's valence edge less the substrate's.", "conduction_offset_eV": "The film's conduction edge less the substrate's.", "work_of_separation_J_per_m2": "The energy to part the interface into two relaxed slabs, with the film still strained.", "shortest_distance_across_A": "The shortest distance between an atom of the substrate and one of the film.", "interface_dipole_eV": "How far joining raises the film's levels against the substrate's, from where a common vacuum level puts them."}, "search": ["the learned potential PET-MAD, with D3's dispersion, relaxed 32 placings, and has a work of separation of 0.50 J/m² for this one", "CaCl₂ ends, before relaxing and in one cell of its face, in Cl, Ca at 1.4 Å, Cl₂ at 3.0 Å (the cut goes through a plane of Cl₂, and leaves it partly filled, with Cl)", "ZnAs₂ ends, before relaxing and in one cell of its face, in As₂, ZnAs at 0.6 Å, Zn₂As₂ at 1.9 Å, ZnAs at 3.1 Å (the cut goes through a plane of As₄, and leaves it partly filled, with As₂)"], "other_endings": [], "bonding": "shortest distance across 2.30 Å (Zn–Cl, the film's atom first); contacts within 1.17 times their covalent radii and 0.7 Å of both atoms' shortest: Zn–Cl 3.0 per nm² at 2.30–2.49 Å, As–Ca 5.2 per nm² at 2.88–3.19 Å, Zn–Ca 0.7 per nm² at 3.36 Å", "structure": {"cell_A": [[4.142, 6.471, 0.0], [-16.57, 6.471, 0.0], [0.0, 0.0, 56.0]], "symbols": "Cl Ca Cl Cl Ca Cl Cl Ca Cl Cl Ca Cl Cl Ca Cl Cl Ca Cl Cl Ca Cl Cl Ca Cl Cl Ca Cl Cl Ca Cl Cl Ca Cl Cl Ca Cl Cl Ca Cl Cl Ca Cl Cl Ca Cl Cl Ca Cl Cl Ca Cl Cl Ca Cl Cl Ca Cl Cl Ca Cl Cl Ca Cl Cl Ca Cl Cl Ca Cl Cl Ca Cl Cl Ca Cl Cl Ca Cl Cl Ca Cl Cl Ca Cl Cl Ca Cl Cl Ca Cl As As As Zn As Zn Zn As Zn As As As As As As Zn As Zn Zn As Zn As As As As As As Zn As Zn Zn As Zn As As As As As As Zn As Zn Zn As Zn As As As As As As Zn As Zn Zn As Zn As As As As As As Zn As Zn Zn As Zn As As As As As As Zn As Zn Zn As Zn As As As As As As Zn As Zn Zn As Zn As As As As As As Zn As Zn Zn As Zn As As As As As As Zn As Zn Zn As Zn As As As As As As Zn As Zn Zn As Zn As As As As As As Zn As Zn Zn As Zn As As As", "substrate_atoms": 90, "positions_from_the_learned_potential_A": [[-12.43, 9.15, 6.72], [-10.36, 9.64, 8.29], [-12.43, 10.72, 9.81], [-10.36, 7.4, 9.85], [-12.43, 6.45, 11.39], [-10.36, 11.86, 12.81], [-12.43, 8.63, 13.07], [-10.36, 9.71, 14.49], [-12.43, 10.79, 15.92], [-10.36, 7.55, 16.17], [-12.43, 6.47, 17.59], [-10.36, 11.86, 19.02], [-12.43, 8.63, 19.27], [-10.34, 9.72, 20.64], [-12.43, 10.64, 22.16], [-10.37, 7.41, 22.09], [-12.47, 6.58, 23.54], [-10.12, 11.76, 24.91], [-8.29, 9.15, 6.72], [-6.22, 9.64, 8.29], [-8.29, 10.72, 9.81], [-6.22, 7.4, 9.85], [-8.29, 6.45, 11.39], [-10.36, 5.39, 12.81], [-8.28, 8.63, 13.07], [-6.21, 9.71, 14.49], [-8.28, 10.79, 15.92], [-6.21, 7.55, 16.17], [-8.28, 6.47, 17.59], [-10.36, 5.39, 19.02], [-8.28, 8.63, 19.27], [-6.19, 9.71, 20.69], [-8.25, 10.75, 22.09], [-6.33, 7.44, 22.29], [-8.49, 6.75, 23.84], [-11.08, 7.46, 25.65], [-4.15, 9.15, 6.72], [-6.22, 3.17, 8.29], [-8.29, 4.24, 9.81], [-2.07, 7.4, 9.85], [-4.14, 6.45, 11.39], [-6.21, 5.39, 12.81], [-4.14, 8.63, 13.07], [-6.21, 3.24, 14.49], [-8.28, 4.32, 15.92], [-2.07, 7.55, 16.17], [-4.14, 6.47, 17.59], [-6.21, 5.39, 19.02], [-4.14, 8.63, 19.27], [-6.25, 3.23, 20.73], [-8.31, 4.34, 22.19], [-2.08, 7.46, 22.45], [-4.28, 6.42, 23.71], [-8.16, 9.01, 25.25], [-0.0, 2.68, 6.72], [-14.5, 9.64, 8.29], [-0.0, 4.24, 9.81], [-14.5, 7.4, 9.85], [-12.43, 12.92, 11.39], [2.07, 5.39, 12.81], [-0.0, 2.16, 13.07], [2.07, 3.24, 14.49], [0.0, 4.32, 15.92], [-14.5, 7.55, 16.17], [0.0, 0.0, 17.59], [2.07, 5.39, 19.02], [-0.0, 2.16, 19.27], [2.07, 3.28, 20.64], [-0.0, 4.16, 22.29], [-14.42, 7.39, 21.93], [-16.33, 6.5, 23.54], [-3.7, 1.69, 25.97], [-4.15, 2.68, 6.72], [-2.07, 3.17, 8.29], [-4.14, 4.24, 9.81], [-2.07, 0.93, 9.85], [-0.0, 6.45, 11.39], [-2.07, 5.39, 12.81], [-4.14, 2.16, 13.07], [-2.07, 3.24, 14.49], [-4.14, 4.32, 15.92], [-2.07, 1.08, 16.17], [0.0, 6.47, 17.59], [-2.07, 5.39, 19.02], [-4.14, 2.16, 19.27], [-2.08, 3.18, 20.73], [-4.15, 4.17, 22.21], [-2.15, 0.99, 22.61], [-0.16, 6.33, 24.03], [-2.42, 5.24, 25.36], [-8.54, 10.92, 49.28], [-10.52, 8.01, 49.21], [-8.27, 8.62, 48.51], [-10.92, 5.79, 48.34], [-9.79, 11.9, 47.43], [-3.55, 7.68, 46.85], [-5.63, 4.53, 46.81], [-11.86, 8.72, 47.3], [-8.47, 8.78, 46.12], [-10.62, 5.57, 45.88], [-8.64, 11.1, 45.37], [-10.62, 7.92, 45.32], [-6.97, 5.37, 45.06], [-4.79, 8.64, 45.05], [-6.97, 7.74, 44.56], [-9.13, 4.51, 44.35], [-5.61, 4.45, 43.27], [-11.72, 8.56, 43.24], [-9.64, 11.79, 43.25], [-3.54, 7.69, 43.22], [-6.96, 7.74, 42.13], [-9.03, 4.51, 41.92], [-6.86, 5.41, 41.42], [-4.83, 8.62, 41.39], [-8.58, 11.15, 41.17], [-10.69, 7.88, 41.14], [-8.52, 8.79, 40.65], [-10.58, 5.55, 40.43], [-14.01, 5.6, 39.34], [-3.76, 7.97, 39.31], [-5.83, 4.73, 39.33], [-11.94, 8.84, 39.29], [-8.52, 8.78, 38.2], [-10.59, 5.55, 37.98], [-8.62, 11.11, 37.49], [-10.65, 7.92, 37.46], [-6.9, 5.37, 37.24], [-4.79, 8.64, 37.21], [-6.96, 7.74, 36.72], [-9.04, 4.5, 36.5], [-5.61, 4.45, 35.41], [-11.72, 8.56, 35.38], [-9.64, 11.79, 35.39], [-3.54, 7.69, 35.36], [-6.96, 7.74, 34.27], [-9.03, 4.51, 34.05], [-6.86, 5.41, 33.56], [-4.83, 8.62, 33.53], [-8.58, 11.15, 33.31], [-10.69, 7.88, 33.28], [-8.52, 8.79, 32.79], [-10.58, 5.55, 32.57], [-14.01, 5.6, 31.48], [-3.76, 7.97, 31.45], [-5.83, 4.73, 31.46], [-11.94, 8.84, 31.43], [-8.46, 8.8, 30.3], [-10.57, 5.57, 30.08], [-8.63, 11.14, 29.59], [-10.64, 7.93, 29.59], [-6.86, 5.45, 29.38], [-4.7, 8.79, 29.38], [-6.83, 7.8, 28.83], [-9.0, 4.62, 28.48], [-5.42, 4.63, 27.61], [-11.86, 8.51, 27.58], [-14.09, 5.52, 27.69], [-3.35, 7.97, 27.53], [-6.62, 7.76, 26.39], [-8.89, 4.62, 26.01], [-6.57, 5.36, 25.65], [-4.52, 8.71, 25.6], [-2.33, 4.45, 49.28], [-0.16, 8.01, 49.21], [-2.05, 2.15, 48.51], [-0.56, 5.79, 48.34], [-3.58, 5.43, 47.43], [-13.9, 7.68, 46.85], [-11.84, 11.0, 46.81], [-5.65, 2.24, 47.3], [-2.26, 2.3, 46.12], [-0.26, 5.57, 45.88], [-2.42, 4.63, 45.37], [-0.26, 7.92, 45.32], [3.39, 5.37, 45.06], [-15.15, 8.64, 45.05], [-0.76, 1.27, 44.56], [1.23, 4.51, 44.35], [-11.82, 10.92, 43.27], [-1.36, 8.56, 43.24], [-3.43, 5.32, 43.25], [-13.9, 7.69, 43.22], [-0.75, 1.27, 42.13], [1.33, 4.51, 41.92], [-13.07, 11.88, 41.42], [-15.19, 8.62, 41.39], [-2.37, 4.68, 41.17], [-0.33, 7.88, 41.14], [-2.31, 2.32, 40.65], [-0.23, 5.55, 40.43], [-3.65, 5.6, 39.34], [-14.12, 7.97, 39.31], [-12.05, 11.2, 39.33], [-5.72, 2.37, 39.29], [-2.3, 2.31, 38.2], [-0.24, 5.55, 37.98], [-2.4, 4.64, 37.49], [-0.3, 7.92, 37.46], [-13.11, 11.84, 37.24], [-15.14, 8.64, 37.21], [-0.74, 1.27, 36.72], [1.32, 4.5, 36.5], [-11.82, 10.92, 35.41], [-1.36, 8.56, 35.38], [-3.43, 5.32, 35.39], [-13.9, 7.69, 35.36], [-0.75, 1.27, 34.27], [1.33, 4.51, 34.05], [-13.07, 11.88, 33.56], [-15.19, 8.62, 33.53], [-2.37, 4.68, 33.31], [-0.33, 7.88, 33.28], [-2.31, 2.32, 32.79], [-0.23, 5.55, 32.57], [-3.65, 5.6, 31.48], [-14.12, 7.97, 31.45], [-12.05, 11.2, 31.46], [-5.72, 2.37, 31.43], [-2.26, 2.36, 30.39], [-0.23, 5.6, 30.18], [-2.36, 4.68, 29.63], [-0.23, 7.95, 29.68], [3.31, 5.26, 29.47], [1.32, 2.16, 29.41], [-0.81, 1.16, 28.97], [1.15, 4.45, 28.65], [-12.01, 10.89, 27.57], [-5.26, 2.26, 27.6], [-3.29, 5.63, 27.6], [-14.13, 7.83, 27.43], [-0.81, 1.02, 26.55], [0.89, 4.54, 26.26], [3.15, 5.18, 25.75], [1.11, 2.21, 25.57]], "relaxed_positions_A": [[-12.43, 9.15, 6.72], [-10.36, 9.64, 8.29], [-12.43, 10.72, 9.81], [-10.36, 7.4, 9.85], [-12.43, 6.45, 11.39], [-10.36, 11.86, 12.81], [-12.43, 8.63, 13.07], [-10.36, 9.71, 14.49], [-12.43, 10.79, 15.92], [-10.36, 7.55, 16.17], [-12.43, 6.47, 17.59], [-10.36, 11.86, 19.02], [-12.43, 8.63, 19.27], [-10.34, 9.71, 20.65], [-12.43, 10.7, 22.1], [-10.4, 7.42, 22.09], [-12.47, 6.56, 23.58], [-10.19, 11.77, 24.84], [-8.29, 9.15, 6.72], [-6.22, 9.64, 8.29], [-8.29, 10.72, 9.81], [-6.22, 7.4, 9.85], [-8.29, 6.45, 11.39], [-10.36, 5.39, 12.81], [-8.28, 8.63, 13.07], [-6.21, 9.71, 14.49], [-8.28, 10.79, 15.92], [-6.21, 7.55, 16.17], [-8.28, 6.47, 17.59], [-10.36, 5.39, 19.02], [-8.28, 8.63, 19.27], [-6.19, 9.7, 20.71], [-8.25, 10.77, 22.07], [-6.34, 7.46, 22.31], [-8.52, 6.8, 23.88], [-11.04, 7.39, 25.66], [-4.15, 9.15, 6.72], [-6.22, 3.17, 8.29], [-8.29, 4.24, 9.81], [-2.07, 7.4, 9.85], [-4.14, 6.45, 11.39], [-6.21, 5.39, 12.81], [-4.14, 8.63, 13.07], [-6.21, 3.24, 14.49], [-8.28, 4.32, 15.92], [-2.07, 7.55, 16.17], [-4.14, 6.47, 17.59], [-6.21, 5.39, 19.02], [-4.14, 8.63, 19.27], [-6.26, 3.23, 20.75], [-8.31, 4.36, 22.18], [-2.09, 7.47, 22.44], [-4.29, 6.42, 23.72], [-8.17, 9.06, 25.27], [-0.0, 2.68, 6.72], [-14.5, 9.64, 8.29], [-0.0, 4.24, 9.81], [-14.5, 7.4, 9.85], [-12.43, 12.92, 11.39], [2.07, 5.39, 12.81], [0.0, 2.16, 13.07], [2.07, 3.24, 14.49], [0.0, 4.32, 15.92], [-14.5, 7.55, 16.17], [0.0, 0.0, 17.59], [2.07, 5.39, 19.02], [0.0, 2.16, 19.27], [2.06, 3.29, 20.65], [-0.01, 4.18, 22.28], [-14.4, 7.41, 21.94], [-16.35, 6.53, 23.51], [-3.63, 1.7, 25.97], [-4.15, 2.68, 6.72], [-2.07, 3.17, 8.29], [-4.14, 4.24, 9.81], [-2.07, 0.93, 9.85], [-0.0, 6.45, 11.39], [-2.07, 5.39, 12.81], [-4.14, 2.16, 13.07], [-2.07, 3.24, 14.49], [-4.14, 4.32, 15.92], [-2.07, 1.08, 16.17], [0.0, 6.47, 17.59], [-2.07, 5.39, 19.02], [-4.14, 2.16, 19.27], [-2.08, 3.17, 20.74], [-4.16, 4.2, 22.17], [-2.17, 0.98, 22.57], [-0.17, 6.35, 24.06], [-2.42, 5.23, 25.32], [-8.52, 10.9, 49.3], [-10.5, 7.99, 49.23], [-8.25, 8.6, 48.54], [-10.9, 5.77, 48.37], [-9.77, 11.88, 47.45], [-3.53, 7.66, 46.87], [-5.61, 4.51, 46.83], [-11.84, 8.7, 47.33], [-8.45, 8.76, 46.14], [-10.6, 5.55, 45.9], [-8.62, 11.08, 45.4], [-10.6, 7.9, 45.34], [-6.95, 5.35, 45.08], [-4.77, 8.62, 45.07], [-6.95, 7.72, 44.59], [-9.11, 4.49, 44.37], [-5.59, 4.43, 43.3], [-11.7, 8.54, 43.26], [-9.62, 11.77, 43.27], [-3.52, 7.67, 43.24], [-6.94, 7.72, 42.16], [-9.01, 4.49, 41.94], [-6.84, 5.39, 41.44], [-4.81, 8.6, 41.41], [-8.56, 11.13, 41.19], [-10.67, 7.86, 41.17], [-8.5, 8.77, 40.67], [-10.57, 5.53, 40.45], [-13.99, 5.58, 39.36], [-3.74, 7.95, 39.33], [-5.81, 4.71, 39.35], [-11.92, 8.82, 39.32], [-8.5, 8.76, 38.23], [-10.57, 5.53, 38.01], [-8.6, 11.09, 37.51], [-10.63, 7.9, 37.48], [-6.88, 5.35, 37.27], [-4.77, 8.62, 37.23], [-6.94, 7.72, 36.74], [-9.02, 4.48, 36.53], [-5.59, 4.43, 35.44], [-11.7, 8.54, 35.4], [-9.62, 11.77, 35.41], [-3.52, 7.67, 35.38], [-6.94, 7.72, 34.3], [-9.01, 4.49, 34.08], [-6.84, 5.39, 33.58], [-4.81, 8.6, 33.55], [-8.56, 11.13, 33.33], [-10.67, 7.86, 33.3], [-8.5, 8.77, 32.81], [-10.57, 5.53, 32.59], [-13.99, 5.58, 31.5], [-3.74, 7.95, 31.47], [-5.81, 4.71, 31.49], [-11.92, 8.82, 31.45], [-8.44, 8.79, 30.32], [-10.54, 5.56, 30.09], [-8.61, 11.14, 29.62], [-10.62, 7.92, 29.61], [-6.83, 5.45, 29.38], [-4.66, 8.77, 29.37], [-6.81, 7.8, 28.83], [-8.96, 4.61, 28.47], [-5.42, 4.64, 27.59], [-11.85, 8.51, 27.59], [-14.1, 5.53, 27.77], [-3.33, 7.95, 27.5], [-6.62, 7.76, 26.37], [-8.91, 4.6, 26.0], [-6.59, 5.35, 25.64], [-4.52, 8.71, 25.58], [-2.31, 4.43, 49.3], [-0.14, 7.99, 49.23], [-2.03, 2.13, 48.54], [-0.54, 5.77, 48.37], [-3.56, 5.4, 47.45], [-13.88, 7.66, 46.87], [-11.82, 10.98, 46.83], [-5.63, 2.22, 47.33], [-2.24, 2.28, 46.14], [-0.24, 5.55, 45.9], [-2.41, 4.61, 45.4], [-0.24, 7.9, 45.34], [3.41, 5.35, 45.08], [-15.13, 8.62, 45.07], [-0.74, 1.25, 44.59], [1.25, 4.49, 44.37], [-11.8, 10.9, 43.3], [-1.34, 8.54, 43.26], [-3.41, 5.3, 43.27], [-13.88, 7.67, 43.24], [-0.73, 1.25, 42.16], [1.35, 4.49, 41.94], [-13.05, 11.86, 41.44], [-15.17, 8.6, 41.41], [-2.35, 4.66, 41.19], [-0.31, 7.86, 41.17], [-2.29, 2.29, 40.67], [-0.21, 5.53, 40.45], [-3.63, 5.58, 39.36], [-14.1, 7.95, 39.33], [-12.03, 11.18, 39.35], [-5.7, 2.34, 39.32], [-2.28, 2.29, 38.23], [-0.22, 5.53, 38.01], [-2.38, 4.62, 37.51], [-0.28, 7.9, 37.48], [-13.09, 11.82, 37.27], [-15.12, 8.62, 37.23], [-0.72, 1.25, 36.74], [1.34, 4.48, 36.53], [-11.8, 10.9, 35.44], [-1.34, 8.54, 35.4], [-3.41, 5.3, 35.41], [-13.88, 7.67, 35.38], [-0.73, 1.25, 34.3], [1.35, 4.49, 34.08], [-13.05, 11.86, 33.58], [-15.17, 8.6, 33.55], [-2.35, 4.66, 33.33], [-0.31, 7.86, 33.3], [-2.29, 2.29, 32.81], [-0.21, 5.53, 32.59], [-3.63, 5.58, 31.5], [-14.1, 7.95, 31.47], [-12.03, 11.18, 31.49], [-5.7, 2.34, 31.45], [-2.26, 2.33, 30.4], [-0.21, 5.59, 30.19], [-2.36, 4.66, 29.66], [-0.24, 7.94, 29.69], [3.35, 5.23, 29.45], [1.34, 2.12, 29.4], [-0.8, 1.13, 28.97], [1.17, 4.43, 28.67], [-11.99, 10.89, 27.53], [-5.26, 2.27, 27.6], [-3.29, 5.62, 27.63], [-14.12, 7.83, 27.41], [-0.86, 1.03, 26.54], [0.9, 4.55, 26.27], [3.14, 5.17, 25.73], [1.09, 2.22, 25.59]], "largest_force_eV_per_A": 0.019}, "notes_on_the_results": {"warnings": ["CaCl₂'s bare levels, and so the dipole, are those of its partly filled plane, and may be far from a real surface's. So may the line-up, where the crystals hardly bond.", "ZnAs₂'s bare levels, and so the dipole, are those of its partly filled plane, and may be far from a real surface's. So may the line-up, where the crystals hardly bond.", "The joined cell has rearranged, moving an atom of Cl in CaCl₂ by 4.2 Å, and another search could end elsewhere.", "The crystals have begun to react or mix, and the values include that. These atoms have lost at least half of their shortest bonds to their own crystal, and are bonded to the other: 2 Cl of CaCl₂ (from Ca to Zn)."]}, "run_times": ["structure search with the learned potential PET-MAD and D3 (234 atoms): 704 s on 16 vCPUs (AMD EPYC).", "r²SCAN+rVV10 potentials and edges of a bulk crystal in our DFT code, 2 runs (6 to 24 atoms): 4 to 14 s each on 16 vCPUs (AMD EPYC).", "HSE06 band edges of a bulk crystal in our DFT code (6 atoms): 8 s on 16 vCPUs (AMD EPYC).", "HSE06 band edges of a bulk crystal in our DFT code (24 atoms): 10 s on 60 vCPUs (AMD EPYC).", "r²SCAN+rVV10 relaxation of a slab in our DFT code, 3 runs (90 to 234 atoms): 96 to 1,060 s each on 16 vCPUs (Intel Xeon).", "r²SCAN+rVV10 single point of a slab in our DFT code (234 atoms): 469 s on 60 vCPUs (Intel Xeon).", "r²SCAN+rVV10 single point of a slab in our DFT code, 2 runs (90 to 144 atoms): 40 to 919 s each on 16 vCPUs (Intel Xeon)."]}